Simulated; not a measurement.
{"title": "F dissolved in Pt, between its sites and at its vacancies", "series": ["F in elemental metals, at vacancies", "F in elemental metals, between the sites", "Light impurities in Pt, at vacancies", "Light impurities in Pt, between the sites"], "method": "Plane-wave PAW DFT in VASP 6.6.1, in a neutral periodic cell of the ideal crystal, of fixed size, with no spin–orbit coupling. The supercells have no spin, though PBEsol tested the guest's main structures for a moment. The learned potentials PET-OMat-S 1.0 and PET-MAD-S 1.6 proposed structures and shaped the optimiser's steps, and give none of the values. r²SCAN relaxed them with quicker settings: a coarse 2×2×2 k-mesh, a smearing of 0.2 eV, a cutoff of 400 eV, and softer PAW datasets, some with fewer semicore shells. Those also gave the guest's force constants, by central differences with the host held still. Its final energies are single points at 500 eV, with the recommended or harder datasets, on a 5×5×5 mesh in the coarse mesh's density (Harris's energy), extrapolated from a smearing of 0.1 eV to none. For those each structure was given any symmetry that it had within 0.1 Å, and stretched to those datasets' lattice, which was relaxed at 800 eV. r²SCAN+rVV10, PBEsol and RPBE gave single points at those structures on the coarse mesh, stretched to each one's own lattice (for r²SCAN+rVV10 only to first order, by the pressure), and take r²SCAN's correction for the mesh and its force constants. Each relaxed its own gases and elements.", "search": "Each potential relaxed the guest from starts all over the crystal and within 2.8 Å of each vacancy, and shook the lowest forms. r²SCAN screened the unlike low ones by single points, and relaxed the likeliest. A lower form can be missed, and the guest meets no other defect or guest. Twenty random cases were searched again, harder and from another seed but with the same potentials. They gave no lower interstitial, and one trap that was 0.04 eV lower. ", "definitions": "A solution energy is that of putting one guest atom in the crystal, in the lowest form found, and is positive where that costs energy. It's static unless it has the zero-point energies, of the guest and the gas alone. At a vacancy the guest may take the empty site or lie beside it, and the removed atom joins the host. A binding energy is that gained when an interstitial guest meets a vacancy that is already there. A solubility is the guests per host atom in equilibrium with 1 bar of each named gas, for an ideal gas and guests that don't meet. Above about −2 it only says how far the guest's activity must fall for the solution to be dilute, and any compound that the guest forms with the host would cap it. Values at a temperature count the guest's own harmonic vibrations and its equivalent places, but not the host's vibrations, expansion, melting or changes of phase, which can be worth a decade or two. A relaxation volume is the defect's swelling of the crystal at a fixed shape: the rise in the cell's pressure times its volume, over the bulk modulus for an even scaling of the perfect crystal. A free crystal's can differ much where the crystal is anisotropic or its atoms shift under pressure, and a small one even in sign. The strain energy is roughly what the even swelling would release, and hasn't been taken off.", "known_errors": "We found no sound measurement for this sort of guest and host, so these values are unchecked. In tests, a still finer mesh moved solution and binding energies by up to 0.07 eV (6%) in eight cases, harder datasets at 600 eV by up to 0.04 eV (1%) in six, and a self-consistent density moved five solution energies by up to 0.03 eV (1%). Seventeen metals' vacancies were within 3% of a second program's. The fine mesh's own correction can be 0.6 eV (20 to 60%), so the other methods, which borrow it, aren't wholly independent. The cell's size wasn't tested. Relaxation volumes come from the coarse mesh, and were up to 12% off for five interstitials, and probably about 20% for copper's vacancy, though one doubtful test gave 50%.", "doubts": ["In tests with spin in another program, r²SCAN gave this crystal moments, alone or around a vacancy, which are probably an error of that functional. These runs leave them out."], "host": {"name": "Pt", "structure": "face-centred cubic", "space_group": "Fm-3m (225)", "r²SCAN lattice constants, Å": [3.944, 3.944, 3.944], "r²SCAN bulk modulus, under a uniform stretch with no relaxation, GPa": 271, "supercell": "108 sites, about 12 Å or more from their images"}, "forms": {"as an interstitial": {"solution energy, eV": {"from F₂ gas": {"static": {"r²SCAN": 2.29, "r²SCAN+rVV10": 2.34, "PBEsol": 2.85, "RPBE": 2.63}, "with zero-point energies": {"r²SCAN": 2.32, "r²SCAN+rVV10": 2.37, "PBEsol": 2.87, "RPBE": 2.66}}, "from HF, leaving H₂": {"static": {"r²SCAN": 5.12, "r²SCAN+rVV10": 5.16, "PBEsol": 5.65, "RPBE": 5.32}, "with zero-point energies": {"r²SCAN": 5.06, "r²SCAN+rVV10": 5.11, "PBEsol": 5.59, "RPBE": 5.27}}}, "agreement": "r²SCAN, r²SCAN+rVV10, PBEsol and RPBE put the static solution energy from F₂ gas from 2.29 to 2.85 eV, a spread of 24% of r²SCAN's value.", "log₁₀ of the solubility in this form": {"under F₂": {"100 °C": {"r²SCAN": -35.3, "r²SCAN+rVV10": -36.0, "PBEsol": -42.8, "RPBE": -39.9}, "400 °C": {"r²SCAN": -21.3, "r²SCAN+rVV10": -21.7, "PBEsol": -25.5, "RPBE": -23.9}, "800 °C": {"r²SCAN": -14.8, "r²SCAN+rVV10": -15.0, "PBEsol": -17.4, "RPBE": -16.4}}, "under HF and H₂": {"100 °C": {"r²SCAN": -72.7, "r²SCAN+rVV10": -73.3, "PBEsol": -79.9, "RPBE": -75.6}, "400 °C": {"r²SCAN": -42.2, "r²SCAN+rVV10": -42.6, "PBEsol": -46.2, "RPBE": -43.8}, "800 °C": {"r²SCAN": -28.0, "r²SCAN+rVV10": -28.2, "PBEsol": -30.5, "RPBE": -29.0}}}, "r²SCAN's lowest form": {"form": "The guest lies 1.71 Å from the nearest site, which is one of Pt.", "guest's nearest atoms' distances, Å": {"Pt": [2.09, 2.09, 2.09, 2.09]}, "guest's Bader charge, e": -0.61, "guest's Bader volume, Å³": 7.5, "quanta of the guest's vibrations, meV": [41, 41, 41], "relaxation volume, Å³": 16.6, "strain energy of the fixed cell, eV": 0.14, "atoms around the guest (x y z from it, Å)": "Pt -1.21 -1.21 1.21; Pt 1.21 -1.21 -1.21; Pt -1.21 1.21 -1.21; Pt 1.21 1.21 1.21; Pt -0.97 -2.95 -0.97; Pt 0.97 -2.95 0.97; Pt -2.95 -0.97 -0.97; Pt -0.97 -0.97 -2.95; Pt 0.97 -0.97 2.95; Pt 2.95 -0.97 0.97; Pt -2.95 0.97 0.97; Pt -0.97 0.97 2.95; Pt 0.97 0.97 -2.95; Pt 2.95 0.97 -0.97; Pt -0.97 2.95 0.97; Pt 0.97 2.95 -0.97"}}, "at a vacancy": {"lone vacancy's formation energy, eV": {"r²SCAN": 0.59, "r²SCAN+rVV10": 0.74, "PBEsol": 0.83, "RPBE": 0.54}, "solution energy, with the making of the vacancy, eV": {"from F₂ gas": {"static": {"r²SCAN": 0.27, "r²SCAN+rVV10": 0.25, "PBEsol": 0.61, "RPBE": 0.67}, "with zero-point energies": {"r²SCAN": 0.26, "r²SCAN+rVV10": 0.24, "PBEsol": 0.6, "RPBE": 0.66}}, "from HF, leaving H₂": {"static": {"r²SCAN": 3.09, "r²SCAN+rVV10": 3.07, "PBEsol": 3.41, "RPBE": 3.37}, "with zero-point energies": {"r²SCAN": 3.0, "r²SCAN+rVV10": 2.98, "PBEsol": 3.32, "RPBE": 3.28}}}, "binding energy, eV": {"static": {"r²SCAN": 2.61, "r²SCAN+rVV10": 2.83, "PBEsol": 3.07, "RPBE": 2.49}, "with zero-point energies": {"r²SCAN": 2.65, "r²SCAN+rVV10": 2.87, "PBEsol": 3.1, "RPBE": 2.53}}, "agreement": "r²SCAN, r²SCAN+rVV10, PBEsol and RPBE put the static binding energy from 2.49 to 3.07 eV, a spread of 22% of r²SCAN's value.", "log₁₀ of the vacancies per host atom that would trap half of the guests": {"100 °C": {"r²SCAN": -36.2, "r²SCAN+rVV10": -39.2, "PBEsol": -42.4, "RPBE": -34.6}, "400 °C": {"r²SCAN": -20.4, "r²SCAN+rVV10": -22.1, "PBEsol": -23.8, "RPBE": -19.5}, "800 °C": {"r²SCAN": -13.1, "r²SCAN+rVV10": -14.2, "PBEsol": -15.3, "RPBE": -12.6}}, "log₁₀ of the solubility in this form, with vacancies in equilibrium": {"under F₂": {"100 °C": {"r²SCAN": -7.0, "r²SCAN+rVV10": -6.7, "PBEsol": -11.7, "RPBE": -12.5}, "400 °C": {"r²SCAN": -5.3, "r²SCAN+rVV10": -5.1, "PBEsol": -7.9, "RPBE": -8.4}, "800 °C": {"r²SCAN": -4.4, "r²SCAN+rVV10": -4.3, "PBEsol": -6.0, "RPBE": -6.4}}, "under HF and H₂": {"100 °C": {"r²SCAN": -44.4, "r²SCAN+rVV10": -44.1, "PBEsol": -48.8, "RPBE": -48.2}, "400 °C": {"r²SCAN": -26.2, "r²SCAN+rVV10": -26.0, "PBEsol": -28.6, "RPBE": -28.3}, "800 °C": {"r²SCAN": -17.6, "r²SCAN+rVV10": -17.5, "PBEsol": -19.1, "RPBE": -19.0}}}, "in r²SCAN": {"form": "The guest is on a site of Pt, 0.0 Å from its centre.", "guest's nearest atoms' distances, Å": {"Pt": [2.76, 2.76, 2.76, 2.76, 2.76, 2.76, 2.76, 2.76, 2.76, 2.76, 2.76, 2.76]}, "guest's Bader charge, e": -0.67, "guest's Bader volume, Å³": 9.5, "quanta of the guest's vibrations, meV": [17, 17, 17], "relaxation volume, Å³": -4.0, "strain energy of the fixed cell, eV": 0.01, "atoms around the guest (x y z from it, Å)": "Pt 1.95 0.00 1.95; Pt 1.95 0.00 -1.95; Pt -1.95 0.00 1.95; Pt -1.95 0.00 -1.95; Pt 0.00 1.95 1.95; Pt 0.00 1.95 -1.95; Pt 1.95 1.95 0.00; Pt -1.95 1.95 0.00; Pt 0.00 -1.95 1.95; Pt 0.00 -1.95 -1.95; Pt 1.95 -1.95 0.00; Pt -1.95 -1.95 0.00"}}}, "run_times": ["a perfect crystal, relaxed in r²SCAN in VASP, 3 runs (1 atoms): 50 to 105 s each on 32 vCPUs (AMD EPYC).", "a perfect crystal, relaxed in PBEsol in VASP, 2 runs (1 atoms): 38 to 56 s each on 32 vCPUs (AMD EPYC).", "a perfect crystal, relaxed in RPBE in VASP, 2 runs (1 atoms): 44 to 72 s each on 32 vCPUs (AMD EPYC).", "a perfect crystal, relaxed in r²SCAN+rVV10 in VASP, 2 runs (1 atoms): 81 to 87 s each on 32 vCPUs (AMD EPYC).", "a reference gas, relaxed in r²SCAN in VASP, with its vibrations, 3 runs (2 atoms): 197 to 355 s each on 16 vCPUs (AMD EPYC, Intel Xeon).", "a reference gas, relaxed in PBEsol in VASP, with its vibrations, 3 runs (2 atoms): 142 to 195 s each on 16 vCPUs (AMD EPYC, Intel Xeon).", "a reference gas, relaxed in RPBE in VASP, with its vibrations, 3 runs (2 atoms): 90 to 153 s each on 16 vCPUs (AMD EPYC).", "a reference gas, relaxed in r²SCAN+rVV10 in VASP, with its vibrations, 3 runs (2 atoms): 550 to 829 s each on 16 vCPUs (AMD EPYC).", "single points in r²SCAN and r²SCAN+rVV10 in VASP, with Bader charges by critic2, and r²SCAN's levels on the fine mesh, 5 runs (107 to 109 atoms): 2,286 to 5,298 s each on 32 vCPUs (AMD EPYC, Intel Xeon).", "a PBEsol single point in VASP, on the coarse mesh, 5 runs (107 to 109 atoms): 823 to 1,174 s each on 16 vCPUs (AMD EPYC, Intel Xeon).", "a RPBE single point in VASP, on the coarse mesh, 5 runs (107 to 109 atoms): 695 to 1,426 s each on 16 vCPUs (AMD EPYC, Intel Xeon).", "a search for forms and paths with the learned potential PET-OMat-S 1.0, which only proposes structures (109 atoms): 464 s on 8 vCPUs (AMD EPYC).", "a search for forms and paths with the learned potential PET-MAD-S 1.6, which only proposes structures (109 atoms): 494 s on 8 vCPUs (AMD EPYC).", "the choice of the next runs, with any further paths from the learned potential PET-OMat-S 1.0, 3 runs: 1 to 4 s each on 4 vCPUs (AMD EPYC, Intel Xeon).", "a r²SCAN single point in VASP, to screen a proposed structure, 6 runs (107 to 109 atoms): 1,010 to 2,588 s each on 16 vCPUs (AMD EPYC).", "a r²SCAN relaxation in VASP, with the guest's force constants, 2 runs (108 to 109 atoms): 1,644 to 2,595 s each on 32 vCPUs (AMD EPYC, Intel Xeon).", "a r²SCAN search for a saddle in VASP, with the guest's force constants and a descent to its ends (109 atoms): 3,646 s on 32 vCPUs (AMD EPYC).", "PBEsol single points in VASP, with and without spin, 3 runs (108 to 109 atoms): 2,109 to 2,518 s each on 16 vCPUs (AMD EPYC).", "a search for single sites' forms with the learned potential PET-MAD-S 1.6, which only proposes structures (107 atoms): 310 s on 4 vCPUs (AMD EPYC).", "a search for single sites' forms with the learned potential PET-OMat-S 1.0, which only proposes structures (107 atoms): 157 s on 4 vCPUs (AMD EPYC).", "a r²SCAN relaxation in VASP (107 atoms): 834 s on 32 vCPUs (Intel Xeon).", "a search for the guest's forms at a vacancy with the learned potential PET-OMat-S 1.0, which only proposes structures (108 atoms): 121 s on 8 vCPUs (AMD EPYC).", "a search for the guest's forms at a vacancy with the learned potential PET-MAD-S 1.6, which only proposes structures (108 atoms): 218 s on 8 vCPUs (AMD EPYC)."]}